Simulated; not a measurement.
{"title": "Ar dissolved in RhSi, between its sites and at its vacancies", "series": ["Ar in silicides, at vacancies", "Ar in silicides, between the sites", "Light impurities in RhSi, at Rh vacancies", "Light impurities in RhSi, at Si vacancies", "Light impurities in RhSi, between the sites"], "method": "Plane-wave PAW DFT in VASP 6.6.1, in a neutral periodic cell of the ideal crystal, of fixed size, with no spin–orbit coupling. The supercells have no spin, though PBEsol tested the guest's main structures for a moment. The learned potentials PET-OMat-S 1.0 and PET-MAD-S 1.6 proposed structures and shaped the optimiser's steps, and give none of the values. r²SCAN relaxed them with quicker settings: a coarse 2×2×2 k-mesh, a smearing of 0.2 eV, a cutoff of 400 eV, and softer PAW datasets, some with fewer semicore shells. Those also gave the guest's force constants, by central differences with the host held still. Its final energies are single points at 500 eV, with the recommended or harder datasets, on a 5×5×5 mesh in the coarse mesh's density (Harris's energy), extrapolated from a smearing of 0.1 eV to none. For those each structure was given any symmetry that it had within 0.1 Å, and stretched to those datasets' lattice, which was relaxed at 800 eV. r²SCAN+rVV10, PBEsol and RPBE gave single points at those structures on the coarse mesh, stretched to each one's own lattice (for r²SCAN+rVV10 only to first order, by the pressure), and take r²SCAN's correction for the mesh and its force constants. Each relaxed its own gases and elements.", "search": "Each potential relaxed the guest from starts all over the crystal and within 2.8 Å of each vacancy, and shook the lowest forms. Forms with a neighbour of another element in the vacancy, and the guest at that neighbour's site, were also sought. r²SCAN screened the unlike low ones by single points, and relaxed the likeliest. A lower form can be missed, and the guest meets no other defect or guest. Twenty random cases were searched again, harder and from another seed but with the same potentials. They gave no lower interstitial, and one trap that was 0.04 eV lower. ", "definitions": "A solution energy is that of putting one guest atom in the crystal, in the lowest form found, and is positive where that costs energy. It's static unless it has the zero-point energies, of the guest and the gas alone. At a vacancy the guest may take the empty site or lie beside it, and the removed atom joins its own pure element (face-centred cubic Rh; diamond-cubic Si), so those energies are lower in a crystal that is poor in that element, and the sites are not for one equilibrium. A binding energy is that gained when an interstitial guest meets a vacancy that is already there. A solubility is the guests per host atom in equilibrium with 1 bar of each named gas, for an ideal gas and guests that don't meet. Above about −2 it only says how far the guest's activity must fall for the solution to be dilute, and any compound that the guest forms with the host would cap it. Values at a temperature count the guest's own harmonic vibrations and its equivalent places, but not the host's vibrations, expansion, melting or changes of phase, which can be worth a decade or two. A relaxation volume is the defect's swelling of the crystal at a fixed shape: the rise in the cell's pressure times its volume, over the bulk modulus for an even scaling of the perfect crystal. A free crystal's can differ much where the crystal is anisotropic or its atoms shift under pressure, and a small one even in sign. The strain energy is roughly what the even swelling would release, and hasn't been taken off.", "known_errors": "We found no sound measurement for this sort of guest and host, so these values are unchecked. In tests, a still finer mesh moved solution and binding energies by up to 0.07 eV (6%) in eight cases, harder datasets at 600 eV by up to 0.04 eV (1%) in six, and a self-consistent density moved five solution energies by up to 0.03 eV (1%). Seventeen metals' vacancies were within 3% of a second program's. The fine mesh's own correction can be 0.6 eV (20 to 60%), so the other methods, which borrow it, aren't wholly independent. The cell's size wasn't tested. Relaxation volumes come from the coarse mesh, and were up to 12% off for five interstitials, and probably about 20% for copper's vacancy, though one doubtful test gave 50%.", "doubts": ["Some of these results are doubtful; see the notes after them."], "host": {"name": "RhSi", "structure": "MnP type", "space_group": "Pnma (62)", "r²SCAN lattice constants, Å": [5.548, 3.093, 6.38], "r²SCAN bulk modulus, under a uniform stretch with no relaxation, GPa": 228, "supercell": "96 sites, about 11 Å or more from their images", "formation energy, eV per atom": {"r²SCAN": -0.84, "r²SCAN+rVV10": -0.85, "PBEsol": -0.89, "RPBE": -0.8}, "r²SCAN mean Bader charges, e": {"Rh": -0.83, "Si": 0.83}}, "forms": {"as an interstitial": {"solution energy, eV": {"from Ar gas": {"static": {"r²SCAN": 9.2, "r²SCAN+rVV10": 9.15, "PBEsol": 9.03, "RPBE": 9.23}, "with zero-point energies": {"r²SCAN": 9.25, "r²SCAN+rVV10": 9.2, "PBEsol": 9.08, "RPBE": 9.28}}}, "agreement": "r²SCAN, r²SCAN+rVV10, PBEsol and RPBE put the static solution energy from Ar gas from 9.03 to 9.23 eV, a spread of 2% of r²SCAN's value.", "log₁₀ of the solubility in this form": {"under Ar": {"100 °C": {"r²SCAN": -131.8, "r²SCAN+rVV10": -131.2, "PBEsol": -129.5, "RPBE": -132.3}, "400 °C": {"r²SCAN": -76.2, "r²SCAN+rVV10": -75.9, "PBEsol": -75.0, "RPBE": -76.5}, "800 °C": {"r²SCAN": -50.4, "r²SCAN+rVV10": -50.2, "PBEsol": -49.7, "RPBE": -50.6}}}, "r²SCAN's lowest form": {"form": "The guest is on a site of Si, 0.66 Å from its centre. An atom of Si (2.5 Å from the guest) lies off the sites, or shares one.", "guest's nearest atoms' distances, Å": {"Rh": [2.29, 2.39, 2.84, 2.84], "Si": [2.5, 2.88, 2.88]}, "guest's Bader charge, e": -0.13, "guest's Bader volume, Å³": 13.9, "quanta of the guest's vibrations, meV": [20, 34, 42], "relaxation volume, Å³": 25.3, "strain energy of the fixed cell, eV": 0.35, "atoms around the guest (x y z from it, Å)": "Rh 1.81 0.00 -1.40; Rh -1.49 0.00 -1.87; Si -0.11 0.00 2.50; Rh 1.44 1.74 1.71; Rh 1.44 -1.74 1.71; Si -2.41 1.57 -0.11; Si -2.41 -1.57 -0.11; Si 0.43 1.50 -2.74; Si 0.43 -1.50 -2.74; Rh -1.37 1.86 2.20; Rh -1.37 -1.86 2.20; Si -0.27 3.15 0.56; Si -0.27 -3.15 0.56; Rh 1.51 2.94 -1.09; Rh 1.51 -2.94 -1.09"}, "other low forms": [{"static energy over that form, eV": {"r²SCAN": 0.13, "r²SCAN+rVV10": 0.15, "PBEsol": 0.44, "RPBE": 0.22}, "in r²SCAN": {"form": "The guest is on a site of Si, 0.51 Å from its centre. An atom of Si (2.8 Å from the guest) lies off the sites, or shares one.", "guest's nearest atoms' distances, Å": {"Rh": [2.36, 2.51, 2.51, 2.77, 2.89, 2.89], "Si": [2.8]}, "guest's Bader charge, e": -0.1, "guest's Bader volume, Å³": 14.3, "quanta of the guest's vibrations, meV": [27, 27, 38], "relaxation volume, Å³": 25.4, "strain energy of the fixed cell, eV": 0.35, "atoms around the guest (x y z from it, Å)": "Rh -1.41 0.00 1.88; Rh -1.29 1.84 -1.12; Rh -1.29 -1.84 -1.12; Rh 1.66 0.00 2.21; Si 2.76 0.00 -0.45; Rh 1.63 1.72 -1.65; Rh 1.63 -1.72 -1.65; Si 0.48 3.17 -0.06; Si 0.48 -3.17 -0.06; Si 2.55 1.83 0.82; Si 2.55 -1.83 0.82; Si -2.24 0.00 -2.47; Si -3.03 1.56 0.62; Si -3.03 -1.56 0.62"}}]}, "at the Rh vacancy": {"lone vacancy's formation energy, eV": {"r²SCAN": 2.95, "r²SCAN+rVV10": 3.01, "PBEsol": 2.87, "RPBE": 2.73}, "solution energy, with the making of the vacancy, eV": {"from Ar gas": {"static": {"r²SCAN": 8.48, "r²SCAN+rVV10": 8.41, "PBEsol": 8.3, "RPBE": 8.49}, "with zero-point energies": {"r²SCAN": 8.52, "r²SCAN+rVV10": 8.45, "PBEsol": 8.34, "RPBE": 8.53}}}, "binding energy, eV": {"static": {"r²SCAN": 3.68, "r²SCAN+rVV10": 3.75, "PBEsol": 3.6, "RPBE": 3.48}, "with zero-point energies": {"r²SCAN": 3.68, "r²SCAN+rVV10": 3.76, "PBEsol": 3.61, "RPBE": 3.48}}, "agreement": "r²SCAN, r²SCAN+rVV10, PBEsol and RPBE put the static binding energy from 3.48 to 3.75 eV, a spread of 7% of r²SCAN's value.", "log₁₀ of the vacancies per host atom that would trap half of the guests": {"100 °C": {"r²SCAN": -50.1, "r²SCAN+rVV10": -51.1, "PBEsol": -49.1, "RPBE": -47.4}, "400 °C": {"r²SCAN": -27.9, "r²SCAN+rVV10": -28.5, "PBEsol": -27.4, "RPBE": -26.5}, "800 °C": {"r²SCAN": -17.6, "r²SCAN+rVV10": -18.0, "PBEsol": -17.3, "RPBE": -16.7}}, "in r²SCAN": {"form": "The guest lies 1.16 Å from the nearest site, which is one of Rh. Sites with no atom of their own within 0.7 Å: Rh (1.2 Å from the guest), Si (1.3 Å from the guest). An atom of Si (2.7 Å from the guest) lies off the sites, or shares one.", "guest's nearest atoms' distances, Å": {"Rh": [2.47, 2.76, 2.76], "Si": [2.69, 2.84, 2.84, 3.08, 3.08]}, "guest's Bader charge, e": -0.11, "guest's Bader volume, Å³": 15.6, "quanta of the guest's vibrations, meV": [25, 25, 34], "relaxation volume, Å³": 13.9, "strain energy of the fixed cell, eV": 0.1, "atoms around the guest (x y z from it, Å)": "Rh -1.97 0.00 1.48; Si -0.80 0.00 -2.57; Rh 0.83 1.75 -1.96; Rh 0.83 -1.75 -1.96; Si -0.14 1.50 2.41; Si -0.14 -1.50 2.41; Si 2.64 -1.59 -0.18; Si 2.64 1.59 -0.18; Si -2.93 1.52 -0.21; Si -2.93 -1.52 -0.21; Rh 0.91 -3.10 0.77; Rh 0.91 3.10 0.77; Si -0.87 -3.18 -0.84; Si -0.87 3.18 -0.84; Si 1.82 0.00 2.96"}}, "at the Si vacancy": {"lone vacancy's formation energy, eV": {"r²SCAN": 3.05, "r²SCAN+rVV10": 3.2, "PBEsol": 3.27, "RPBE": 2.77}, "solution energy, with the making of the vacancy, eV": {"from Ar gas": {"static": {"r²SCAN": 7.48, "r²SCAN+rVV10": 7.45, "PBEsol": 7.62, "RPBE": 7.68}, "with zero-point energies": {"r²SCAN": 7.52, "r²SCAN+rVV10": 7.5, "PBEsol": 7.66, "RPBE": 7.72}}}, "binding energy, eV": {"static": {"r²SCAN": 4.76, "r²SCAN+rVV10": 4.9, "PBEsol": 4.69, "RPBE": 4.32}, "with zero-point energies": {"r²SCAN": 4.77, "r²SCAN+rVV10": 4.9, "PBEsol": 4.69, "RPBE": 4.33}}, "agreement": "r²SCAN, r²SCAN+rVV10, PBEsol and RPBE put the static binding energy from 4.32 to 4.90 eV, a spread of 12% of r²SCAN's value.", "log₁₀ of the vacancies per host atom that would trap half of the guests": {"100 °C": {"r²SCAN": -64.8, "r²SCAN+rVV10": -66.6, "PBEsol": -63.8, "RPBE": -58.9}, "400 °C": {"r²SCAN": -36.1, "r²SCAN+rVV10": -37.1, "PBEsol": -35.5, "RPBE": -32.8}, "800 °C": {"r²SCAN": -22.7, "r²SCAN+rVV10": -23.4, "PBEsol": -22.4, "RPBE": -20.7}}, "in r²SCAN": {"form": "The guest is on a site of Si, 0.27 Å from its centre.", "guest's nearest atoms' distances, Å": {"Rh": [2.46, 2.59, 2.59, 2.72, 2.73, 2.73], "Si": [2.94, 2.94, 3.15, 3.15]}, "guest's Bader charge, e": -0.1, "guest's Bader volume, Å³": 14.5, "quanta of the guest's vibrations, meV": [26, 28, 29], "relaxation volume, Å³": 11.2, "strain energy of the fixed cell, eV": 0.07, "atoms around the guest (x y z from it, Å)": "Rh 1.60 0.00 -1.86; Rh 1.53 1.82 1.03; Rh 1.53 -1.82 1.03; Rh -1.34 0.00 -2.37; Rh -1.38 1.70 1.63; Rh -1.38 -1.70 1.63; Si -2.39 -1.57 -0.72; Si -2.39 1.57 -0.72; Si -0.27 -3.14 0.00; Si -0.27 3.14 0.00; Si 2.47 0.00 2.39"}}}, "notes_on_the_results": {"doubts": ["The fixed cell holds 0.35 eV of strain with the lowest interstitial, and in a larger one its energy would probably be lower by half of that or more."]}, "run_times": ["a perfect crystal, relaxed in r²SCAN in VASP, 4 runs (1 to 8 atoms): 74 to 798 s each on 32 vCPUs (AMD EPYC, Intel Xeon).", "a perfect crystal, relaxed in PBEsol in VASP, 3 runs (1 to 8 atoms): 35 to 871 s each on 32 vCPUs (AMD EPYC).", "a perfect crystal, relaxed in RPBE in VASP, 3 runs (1 to 8 atoms): 33 to 581 s each on 32 vCPUs (AMD EPYC, Intel Xeon).", "a perfect crystal, relaxed in r²SCAN+rVV10 in VASP, 3 runs (1 to 8 atoms): 77 to 952 s each on 32 vCPUs (AMD EPYC).", "a reference gas, relaxed in r²SCAN in VASP, with its vibrations (1 atoms): 55 s on 16 vCPUs (AMD EPYC).", "a reference gas, relaxed in PBEsol in VASP, with its vibrations (1 atoms): 25 s on 16 vCPUs (Intel Xeon).", "a reference gas, relaxed in RPBE in VASP, with its vibrations (1 atoms): 31 s on 16 vCPUs (AMD EPYC).", "a reference gas, relaxed in r²SCAN+rVV10 in VASP, with its vibrations (1 atoms): 80 s on 16 vCPUs (Intel Xeon).", "single points in r²SCAN and r²SCAN+rVV10 in VASP, with Bader charges by critic2, and r²SCAN's levels on the fine mesh, 12 runs (95 to 97 atoms): 2,270 to 6,948 s each on 32 vCPUs (AMD EPYC, Intel Xeon).", "a PBEsol single point in VASP, on the coarse mesh, 12 runs (95 to 97 atoms): 358 to 799 s each on 16 vCPUs (AMD EPYC, Intel Xeon).", "a RPBE single point in VASP, on the coarse mesh, 12 runs (95 to 97 atoms): 444 to 764 s each on 16 vCPUs (AMD EPYC, Intel Xeon).", "a search for forms and paths with the learned potential PET-OMat-S 1.0, which only proposes structures (97 atoms): 962 s on 8 vCPUs (AMD EPYC).", "a search for forms and paths with the learned potential PET-MAD-S 1.6, which only proposes structures (97 atoms): 2,361 s on 8 vCPUs (AMD EPYC).", "the choice of the next runs, with any further paths from the learned potential PET-OMat-S 1.0, 18 runs: 2 to 329 s each on 4 vCPUs (AMD EPYC, Intel Xeon).", "a r²SCAN single point in VASP, to screen a proposed structure, 132 runs (95 to 97 atoms): 270 to 938 s each on 16 vCPUs (AMD EPYC, Intel Xeon).", "a r²SCAN relaxation in VASP, with the guest's force constants, 9 runs (96 to 97 atoms): 1,339 to 3,172 s each on 32 vCPUs (AMD EPYC, Intel Xeon).", "a r²SCAN search for a saddle in VASP, with the guest's force constants and a descent to its ends, 7 runs (97 atoms): 3,142 to 8,141 s each on 32 vCPUs (AMD EPYC, Intel Xeon).", "PBEsol single points in VASP, with and without spin, 4 runs (96 to 97 atoms): 1,036 to 1,266 s each on 16 vCPUs (AMD EPYC, Intel Xeon).", "a search for single sites' forms with the learned potential PET-MAD-S 1.6, which only proposes structures, 2 runs (95 atoms): 319 to 357 s each on 4 vCPUs (AMD EPYC).", "a search for single sites' forms with the learned potential PET-OMat-S 1.0, which only proposes structures, 2 runs (95 atoms): 219 to 347 s each on 4 vCPUs (AMD EPYC).", "a r²SCAN relaxation in VASP, 2 runs (95 atoms): 449 to 1,461 s each on 32 vCPUs (AMD EPYC, Intel Xeon).", "a search for the guest's forms at a vacancy with the learned potential PET-OMat-S 1.0, which only proposes structures, 4 runs (96 atoms): 176 to 290 s each on 8 vCPUs (AMD EPYC).", "a search for the guest's forms at a vacancy with the learned potential PET-MAD-S 1.6, which only proposes structures, 2 runs (96 atoms): 206 to 210 s each on 8 vCPUs (AMD EPYC, Intel Xeon)."]}